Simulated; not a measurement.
{"formula": "Ca3MnN4", "space_group": "Pmn2_1", "property": "plasma frequency and Fermi velocity", "method": {"name": "r²SCAN", "program": "The DFT code and BoltzTraP2 26.3.1", "known_error": "In our tests on 28 metals, its plasma frequencies missed the measured ones by 13% in the median and were mostly too high, most of all in the magnets Fe and FeSn, at 1.7 and 2.6 times the measured."}, "notes": ["BoltzTraP2 interpolated the bands from 385 irreducible k-points. The sums over the Fermi surface are at 300 K, without spin–orbit coupling. The plasma frequency is Drude's, unscreened. All electrons are taken to have one mean free path λ, which isn't calculated. Correlations that make electrons heavier are left out.", "These are the figures of the magnetic order that is given, and can change much with that order.", "The remaining notes are on the crystal's structure and ground state.", "r²SCAN can give a metal moments that are too large, or that the real one lacks, and can choose the wrong order."], "caution": "The crystal's structure or ground state is in some doubt; see the notes after the results.", "values": {"plasma_frequency_eV": 0.64, "rms_fermi_velocity_1e5_m_per_s": 0.83, "resistivity_times_mean_free_path_1e-16_ohm_m2": 105, "lowest_plasma_frequency_eV": 0.47, "highest_plasma_frequency_eV": 0.86, "resistivity_times_mean_free_path_along_best_axis_1e-16_ohm_m2": 63.1, "resistivity_times_mean_free_path_along_worst_axis_1e-16_ohm_m2": 172, "spin_polarisation_of_current_percent": 100}, "structure": {"cell": {"a": 7.446, "b": 6.451, "c": 5.141}, "sites": [["Ca", "2a", 0, 0.1396, 0], ["Ca", "4b", 0.2415, 0.3263, 0.5009], ["Mn", "2a", 0, 0.8183, 0.4473], ["N", "2a", 0, 0.0863, 0.5173], ["N", "2a", 0, 0.8093, 0.1164], ["N", "4b", 0.2006, 0.6931, 0.5319]], "relaxed_in": "r²SCAN", "starting_structure": "a guess, made by putting other elements into a known structure and scaling its cell"}, "ground_state": {"method": "r²SCAN", "program": "dft", "energy_above_hull_meV_per_atom": 111, "magnetic_order": "ferromagnetic", "kind_of_order_is_decided_in_this_method": false}, "notes_on_the_results": {"notes": ["The plasma frequency is 0.86 eV along c, 0.52 along b and 0.47 along a, with a root mean square of 0.64.", "The resistivity times λ is 63.1 × 10⁻¹⁶ Ω m² along c, 148 along b and 172 along a, with a harmonic mean of 105.", "The mean plasma frequency is 0.64 eV for the majority spin and 0.00 eV for the minority spin, which add in squares. In these sums the two spins have 0.35 and 0.00 states per eV and atom. With one relaxation time, the current's spin polarisation is 100%, in favour of the majority spin.", "The remaining notes are on the crystal's structure and ground state.", "The magnetic order is undecided, since the lowest states are too close to rank with confidence.", "Without a U, r²SCAN may turn an insulating nitride with moments into a metal: in our tests HSE06 opened a gap of over 0.3 eV in 12 of 40 such metals."]}, "run_times": {"this_property": ["r²SCAN single point with band energies, 5 runs (16 atoms, 360 k-points, spin-polarised): from 43 s (bands at 63 k-points) to 71 s (bands at 320 k-points) on 16 vCPUs, summing to 4.5 min.", "BoltzTraP2, band interpolation and Boltzmann transport, 3 runs (16 atoms, 4 bands): from 3 s (63 irreducible k-points) to 4 s (385 irreducible k-points) on 4 vCPUs (AMD EPYC), summing to 10 s.", "Together these used 72 vCPU-minutes."]}}